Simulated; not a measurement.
{"formula": "FrOH·H2O", "space_group": "Amm2", "property": "relaxed structure and formation energy", "method": {"name": "r²SCAN", "program": "dft", "known_error": "On oxides and halides in our tests, it missed measured formation enthalpies by 0.07 eV per atom and volumes by 1% on average."}, "notes": ["A learned potential took the relaxation's first steps, and DFT finished it. No distortion of lower symmetry was looked for, except any that an order of spins or orbitals brings, so the crystal may be unstable against one.", "The values with spin–orbit coupling rest on a further run, with no atom moved. All the others leave it out.", "The hull is built from a list of measured and predicted phases of these elements, in the same method. Most of those were relaxed by a learned potential and then loosely by DFT, which in a few left the potential's cell as it was.", "The formation energy leaves out zero-point energy, which matters with so much hydrogen.", "A label such as O1 counts that element's sites, in the structure's order.", "The formation energy is relative to bcc Fr (a calculated form, as the solid has never been made), O₂ molecules and H₂ molecules.", "Nearly all the compounds of Fr from which the hull is built are copies of like elements' compounds, so a missing competing phase is likelier than usual.", "Francium has no stable isotope, so this crystal is radioactive.", "The gap in r²SCAN is typically 20 to 30% too narrow, by our tests."], "values": {"formation_energy_eV_per_atom": -1.269, "energy_above_hull_meV_per_atom": 0, "band_gap_eV": 4.43, "gap_is_direct": true, "least_direct_gap_eV": 4.43, "density_g_per_cm3": 5.31, "volume_Å3_per_atom": 13.45, "magnetic_order": "none", "formation_energy_with_spin_orbit_eV_per_atom": -1.269, "band_gap_with_spin_orbit_eV": 4.43, "least_direct_gap_with_spin_orbit_eV": 4.43, "dimensions_of_bonding": 3, "is_polar": true, "nearest_neighbours_Å": {"O–H": 0.97, "Fr–O": 3.31}, "neighbours": {"Fr": "12 O at 3.31 to 3.62 Å", "O1": "1 H at 0.97 Å and 6 Fr (2 at 3.31 and 4 at 3.53 Å)", "O2": "2 H at 1.02 Å (110° apart) and 6 Fr (4 at 3.37 and 2 at 3.62 Å)", "H1": "1 O at 0.97 Å, facing 1 O at 1.89 Å (O–H···O 180°)", "H2": "1 O at 1.02 Å, facing 1 O at 1.56 Å (O–H···O 171°)"}, "lowest_mixture_of_other_formulas": [{"formula": "FrOH·2H2O", "space_group": "Pca2_1", "share_of_atoms": 0.75, "formation_energy_eV_per_atom": -1.209, "structure_is_by_analogy": true}, {"formula": "FrOH", "space_group": "Cmc2_1", "share_of_atoms": 0.25, "formation_energy_eV_per_atom": -1.341, "structure_is_by_analogy": true}], "energy_above_that_mixture_meV_per_atom": -27}, "structure": {"cell": {"a": 4.381, "b": 4.485, "c": 8.214}, "sites": [["Fr", "2a", 0, 0, 0], ["O", "2b", 0.5, 0, 0.3021], ["O", "2b", 0.5, 0, 0.6497], ["H", "2b", 0.5, 0, 0.42], ["H", "4e", 0.5, 0.1859, 0.7205]], "relaxed_in": "r²SCAN", "before_relaxation": {"source": "a guess, made by putting other elements into another crystal's structure, with its cell estimated from like compounds, by learned potentials and a fit to DFT's volumes", "space_group": "Amm2", "cell": {"a": 4.278, "b": 4.496, "c": 8.2}, "sites": [["Fr", "2a", 0, 0, 0], ["O", "2b", 0.5, 0, 0.3081], ["O", "2b", 0.5, 0, 0.6546], ["H", "2b", 0.5, 0, 0.4277], ["H", "4e", 0.5, 0.189, 0.726]]}}, "notes_on_the_results": {"notes": ["Another structure of this formula, one built by analogy with a form of RbO₂H₃, in space group Cmc2_1, lies 9 meV per atom above the crystal.", "The relaxed crystal is itself among the listed phases, one built by analogy with a form of CsO₂H₃.", "No moments survive from a start with parallel spins.", "The band gap is direct, at Γ."]}, "run_times": {"relaxation_and_ground_state": ["The learned potential PET-MAD, first guess at the structure, which DFT may not use (6 atoms): 11 s on 4 vCPUs (AMD EPYC).", "r²SCAN single point, 3 runs (6 atoms): from 5 s (432 k-points) to 10 s (5×5×5 k-mesh, spin-polarised) on 4 vCPUs, summing to 20 s.", "r²SCAN relaxation (6 atoms, 5×5×5 k-mesh, 7 steps): 19 s on 4 vCPUs (Intel Xeon).", "r²SCAN single point with band energies, 2 runs (6 atoms, 120 k-points): 2 s (bands at 4 k-points) and 5 s (bands at 136 k-points) on 4 vCPUs (AMD EPYC).", "r²SCAN+SOC single point with band energies (6 atoms, 96 k-points, bands at 10 k-points): 7 s on 4 vCPUs (AMD EPYC).", "Together these used 4.3 vCPU-minutes."]}}